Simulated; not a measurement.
{"formula": "Sc2Ru5Si3", "space_group": "P4/mbm", "property": "magnetic ground state among collinear orders", "method": {"name": "r²SCAN", "program": "dft", "known_error": "On metals with no moment on V to Ni or in an f shell in our tests, it told rightly whether a magnet has a net moment or is an antiferromagnet in 4 of 7, gave moments to 7 of 18 that have no magnetic order, and made weak magnets' moments several times too large. Its competing phases and elements may have used any of our builds. Put on one zero, their energies agreed within 0.13 meV per atom in nine of ten, but about one magnetic run in fifty ended in another state."}, "structure": {"cell": {"a": 9.669, "c": 3.096}, "sites": [["Sc", "4g", 0.1715, 0.6715, 0], ["Ru", "2c", 0, 0.5, 0.5], ["Ru", "8j", 0.0675, 0.1994, 0.5], ["Si", "2a", 0, 0, 0], ["Si", "4g", 0.3699, 0.8699, 0]], "relaxed_in": "r²SCAN", "starting_structure": "a guess, made by putting other elements into another crystal's structure, and relaxing or resizing it with learned potentials"}, "values": {"magnetic_order": "none", "kind_of_order_is_decided_in_this_method": true, "net_moment_μB_per_formula_unit": 0.0}, "ground_state": {"method": "r²SCAN", "program": "dft", "energy_above_hull_meV_per_atom": 0}, "notes_on_the_results": {"notes": ["No lower state came from starting with parallel or opposed spins."]}}